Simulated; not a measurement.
{"material": "I4/mmm CaO₂(001) on P4₃2₁2 ZnP₂(001)", "family": "junctions of semiconductors and insulators", "design": {"substrate": "ZnP2", "film": "CaO2", "fit": 1}, "method": "One abrupt interface between two stoichiometric slabs in vacuum, at 0 K, with the film strained to the substrate. Indices are on the axes of each space group's standard setting. Each crystal was relaxed beforehand in r²SCAN+rVV10 in VASP. The learned potential PET-MAD ranked its faces and endings, and with D3 chose the arrangement, and but for magnetic metals and some other magnets set the film's thinning and inner displacements and each slab's far face, which DFT holds as they are. r²SCAN+rVV10 in our DFT code (PAW, 480 eV, dipole correction) relaxed up to 6 Å on each side of the interface, and the same atoms of each slab alone, for up to three pairs of endings. The values are those of the pair with the highest work of separation less the cost of its two cuts, which is the potential's less what the bare slabs gain in DFT. Band edges are those of the unstrained bulk crystals in HSE06, plus any spin–orbit shift from r²SCAN in VASP, lined up by the atoms' potentials in each slab's middle, and followed to the interface along any field there.", "check_against_measurements": {"summary": "The valence offsets were compared with published measurements on 103 pairs, whatever face was measured, and the conduction offsets on 40, many of them derived from measured gaps. They were 0.91 and 0.93 eV off (root mean square). Half of the valence offsets were within 0.38 eV, but 19 missed by over 1 eV, and the worst by 3.9 eV. Sorted afterwards, those with a face that is said to be made neutral by a partly filled plane, or with a warning of a field, did no better than predicting no change, and those with a gap of over 6 eV were about 1.2 eV off. The work and the dipole are unchecked. About a fifth of the library was added after this comparison: most of its magnets, ordered alloys and semimetals, every crystal of over 24 atoms, and those with Pr, Nd or a noble gas.", "properties": {"valence offset": {"bar": "missed, with a mean error in a change of 0.92 eV, against a bar of 0.35 and 1.76 for predicting no change", "least_change_taken_as_resolved": "0.95 eV"}, "conduction offset": {"bar": "missed, with a mean error in a change of 0.70 eV, against a bar of 0.35 and 1.42 for predicting no change", "least_change_taken_as_resolved": "0.95 eV"}}}, "known_limit": "Our DFT code often warns that a k-mesh, which is shifted off Γ, lacks the crystal's symmetry. For 107 bulk crystals with that warning, the HSE06 gaps were within 0.1 eV of VASP's. Its effect on the slabs is untested.", "warnings": ["Nothing tests how far the two crystals would react in time, or whether this interface could be grown. Other faces, endings or oxygen contents can give very different values."], "caution": "Some of these results are doubtful; see the notes after them.", "substrate": {"formula": "ZnP2", "space_group": "P4_32_12", "lattice_lengths_A": [5.037, 5.037, 18.366], "face": "(001)", "cells_in_the_ending": 1, "outer_planes_before_relaxing": "ZnP, P₂ at 1.4 Å, ZnP at 2.7 Å", "on_the_relaxed_bare_face": "each element's outermost atom lies at a depth of 0.0 Å for P and 0.4 Å for Zn", "hse06_gap_eV": 2.12, "r2scan_rvv10_gap_without_spin_orbit_coupling_eV": 1.59, "spin_orbit_coupling_included": true, "bare_ionisation_energy_eV": 5.4, "bare_electron_affinity_eV": 3.27}, "film": {"formula": "CaO2", "space_group": "I4/mmm", "lattice_lengths_A": [3.273, 3.273, 6.634], "face": "(001)", "cells_in_the_ending": 1, "outer_planes_before_relaxing": "O, Ca at 0.8 Å, O at 1.5 Å", "on_the_relaxed_bare_face": "each element's outermost atom lies at a depth of 0.0 Å for O and 0.8 Å for Ca", "note": "The lattice lengths are the unstrained crystal's, and the bare levels the strained film's.", "hse06_gap_eV": 5.11, "r2scan_rvv10_gap_without_spin_orbit_coupling_eV": 3.51, "spin_orbit_coupling_included": false, "bare_ionisation_energy_eV": 6.37, "bare_electron_affinity_eV": 1.26}, "fit": "5 cells of CaO₂(001) on 2 of ZnP₂(001), with [2-10] along [110], in 50.7 Å² and 138 atoms; the film is strained by −2.7% and −2.7% in the plane and +2.8% along its normal", "values": {"valence_offset_eV": -1.67, "conduction_offset_eV": 1.31, "work_of_separation_J_per_m2": 1.29, "shortest_distance_across_A": 1.54, "interface_dipole_eV": -0.7, "alignment": "straddling (type I), with the lower conduction edge in ZnP₂ and the higher valence edge in ZnP₂"}, "standard_errors": {}, "definitions": {"valence_offset_eV": "The film's valence edge less the substrate's.", "conduction_offset_eV": "The film's conduction edge less the substrate's.", "work_of_separation_J_per_m2": "The energy to part the interface into two relaxed slabs, with the film still strained.", "shortest_distance_across_A": "The shortest distance between an atom of the substrate and one of the film.", "interface_dipole_eV": "How far joining raises the film's levels against the substrate's, from where a common vacuum level puts them."}, "search": ["the learned potential PET-MAD, with D3's dispersion, relaxed 32 placings, and has a work of separation of 1.36 J/m² for this one", "ZnP₂ ends, before relaxing and in one cell of its face, in ZnP, P₂ at 1.4 Å, ZnP at 2.7 Å", "CaO₂ ends, before relaxing and in one cell of its face, in O, Ca at 0.8 Å, O at 1.5 Å"], "other_endings": [], "bonding": "shortest distance across 1.54 Å (O–P, the film's atom first); contacts within 1.17 times their covalent radii and 0.7 Å of both atoms' shortest: O–P 2.0 per nm² at 1.54 Å, O–Zn 3.9 per nm² at 2.05–2.06 Å, Ca–P 2.0 per nm² at 2.99 Å", "structure": {"cell_A": [[5.037, 5.037, 0.0], [-5.037, 5.037, 0.0], [0.0, 0.0, 50.4]], "symbols": "Zn P P P P Zn Zn P P P P Zn Zn P P P P Zn Zn P P P P Zn Zn P P P P Zn Zn P P P P Zn Zn P P P P Zn Zn P P P P Zn O Ca O O Ca O O Ca O O Ca O O Ca O O Ca O O Ca O O Ca O O Ca O O Ca O O Ca O O Ca O O Ca O O Ca O O Ca O O Ca O O Ca O O Ca O O Ca O O Ca O O Ca O O Ca O O Ca O O Ca O O Ca O O Ca O O Ca O O Ca O O Ca O O Ca O", "substrate_atoms": 48, "positions_from_the_learned_potential_A": [[2.03, 4.4, 6.98], [-1.41, 6.05, 6.58], [-2.4, 7.43, 7.93], [0.03, 0.04, 7.97], [0.97, 1.59, 9.17], [-0.7, 8.3, 9.32], [-3.29, 5.72, 11.17], [3.43, 4.04, 11.32], [-0.04, 9.98, 12.52], [-2.48, 7.46, 12.55], [-0.91, 6.56, 13.74], [0.77, 3.2, 13.9], [-1.84, 5.81, 15.76], [1.52, 4.12, 15.91], [2.42, 2.56, 17.11], [4.94, 5.0, 17.14], [-0.99, 8.46, 18.34], [0.69, 1.74, 18.49], [3.28, 4.3, 20.36], [-3.45, 6.0, 20.49], [-0.03, 0.11, 21.68], [2.47, 2.55, 21.76], [0.99, 3.56, 22.95], [-0.75, 6.7, 23.06], [-3.0, 4.4, 6.98], [3.63, 6.05, 6.58], [2.63, 7.43, 7.93], [0.03, 5.07, 7.97], [0.97, 6.63, 9.17], [-0.7, 3.27, 9.32], [1.74, 5.72, 11.17], [-1.61, 4.04, 11.32], [-0.04, 4.94, 12.52], [2.56, 7.46, 12.55], [-0.91, 1.52, 13.74], [0.77, 8.24, 13.9], [3.2, 5.81, 15.76], [-3.52, 4.12, 15.91], [2.42, 7.6, 17.11], [-0.1, 5.0, 17.14], [-0.99, 3.42, 18.33], [0.69, 6.77, 18.49], [-1.78, 4.32, 20.32], [1.6, 6.01, 20.48], [0.03, 5.02, 21.63], [-2.61, 2.61, 21.7], [0.78, 8.52, 22.88], [-0.73, 1.97, 23.0], [1.08, 3.39, 43.82], [-2.95, 6.42, 43.01], [1.08, 3.39, 42.31], [-2.95, 6.43, 40.38], [1.08, 3.4, 39.61], [-2.95, 6.42, 38.87], [1.08, 3.4, 36.98], [-2.95, 6.42, 36.22], [1.08, 3.4, 35.46], [-2.95, 6.42, 33.57], [1.08, 3.4, 32.81], [-2.95, 6.42, 32.06], [1.08, 3.4, 30.16], [-2.96, 6.41, 29.44], [1.07, 3.43, 28.64], [-2.99, 6.39, 26.78], [1.19, 3.38, 25.97], [-2.9, 6.48, 25.27], [-0.93, 7.42, 43.82], [0.08, 5.41, 43.01], [-0.93, 7.42, 42.31], [0.07, 5.42, 40.38], [-0.94, 7.43, 39.61], [0.07, 5.41, 38.87], [-0.93, 7.43, 36.98], [0.08, 5.42, 36.22], [-0.93, 7.43, 35.46], [0.08, 5.41, 33.57], [-0.93, 7.43, 32.81], [0.07, 5.41, 32.06], [-0.93, 7.43, 30.16], [0.08, 5.42, 29.64], [-0.94, 7.36, 28.67], [-0.05, 5.34, 25.99], [-0.95, 7.45, 26.39], [0.19, 6.22, 24.79], [0.08, 0.37, 43.82], [1.08, 8.43, 43.01], [0.07, 0.37, 42.31], [1.08, 8.44, 40.38], [0.07, 0.38, 39.61], [1.08, 8.44, 38.87], [0.08, 0.38, 36.98], [1.08, 8.44, 36.22], [0.07, 0.38, 35.46], [1.08, 8.44, 33.57], [0.08, 0.38, 32.81], [1.08, 8.44, 32.06], [0.08, 0.38, 30.16], [1.11, 8.46, 29.11], [0.03, 0.46, 28.65], [1.07, 8.4, 26.78], [0.13, 0.24, 26.04], [-3.66, 4.15, 24.13], [-1.94, 4.4, 43.82], [-0.93, 2.39, 43.01], [-1.94, 4.4, 42.31], [-0.93, 2.4, 40.38], [-1.94, 4.41, 39.61], [-0.93, 2.39, 38.87], [-1.94, 4.41, 36.98], [-0.93, 2.39, 36.22], [-1.94, 4.41, 35.46], [-0.93, 2.39, 33.57], [-1.94, 4.41, 32.81], [-0.93, 2.39, 32.06], [-1.94, 4.41, 30.16], [-0.94, 2.4, 29.57], [-1.83, 4.42, 28.64], [-0.86, 2.35, 26.21], [-2.13, 4.34, 25.87], [-1.46, 2.32, 24.83], [2.09, 6.41, 43.82], [3.1, 4.4, 43.01], [2.09, 6.41, 42.31], [3.09, 4.41, 40.38], [2.09, 6.42, 39.61], [3.1, 4.41, 38.87], [2.09, 6.42, 36.98], [3.1, 4.41, 36.22], [2.09, 6.42, 35.46], [3.1, 4.41, 33.57], [2.09, 6.42, 32.81], [3.1, 4.41, 32.06], [2.09, 6.42, 30.16], [3.11, 4.4, 29.48], [2.09, 6.37, 28.65], [3.07, 4.46, 26.82], [2.03, 6.43, 26.24], [3.18, 4.35, 25.32]], "relaxed_positions_A": [[2.03, 4.4, 6.98], [-1.41, 6.05, 6.58], [-2.4, 7.43, 7.93], [0.03, 0.04, 7.97], [0.97, 1.59, 9.17], [-0.7, 8.3, 9.32], [-3.29, 5.72, 11.17], [3.43, 4.04, 11.32], [-0.04, 9.98, 12.52], [-2.48, 7.46, 12.55], [-0.91, 6.56, 13.74], [0.77, 3.2, 13.9], [-1.84, 5.81, 15.76], [1.52, 4.12, 15.91], [2.42, 2.56, 17.11], [4.94, 5.0, 17.14], [-1.0, 8.47, 18.35], [0.69, 1.75, 18.49], [3.27, 4.31, 20.38], [-3.46, 6.0, 20.51], [-0.02, 0.1, 21.71], [2.5, 2.54, 21.79], [1.06, 3.58, 23.0], [-0.73, 6.72, 23.08], [-3.0, 4.4, 6.98], [3.63, 6.05, 6.58], [2.63, 7.43, 7.93], [0.03, 5.07, 7.97], [0.97, 6.63, 9.17], [-0.7, 3.27, 9.32], [1.74, 5.72, 11.17], [-1.61, 4.04, 11.32], [-0.04, 4.94, 12.52], [2.56, 7.46, 12.55], [-0.91, 1.52, 13.74], [0.77, 8.24, 13.9], [3.2, 5.81, 15.76], [-3.52, 4.12, 15.91], [2.42, 7.6, 17.11], [-0.1, 5.0, 17.14], [-1.0, 3.43, 18.34], [0.68, 6.78, 18.5], [-1.78, 4.32, 20.34], [1.59, 6.03, 20.52], [0.05, 5.01, 21.68], [-2.59, 2.61, 21.75], [0.81, 8.54, 22.94], [-0.68, 1.99, 23.02], [1.1, 3.43, 43.88], [-2.93, 6.45, 43.06], [1.1, 3.43, 42.36], [-2.93, 6.46, 40.43], [1.1, 3.44, 39.67], [-2.93, 6.46, 38.93], [1.1, 3.43, 37.03], [-2.93, 6.46, 36.27], [1.1, 3.43, 35.52], [-2.93, 6.46, 33.62], [1.1, 3.44, 32.86], [-2.93, 6.46, 32.11], [1.1, 3.43, 30.21], [-2.95, 6.44, 29.43], [1.07, 3.46, 28.71], [-2.98, 6.44, 26.85], [1.19, 3.42, 25.98], [-2.87, 6.51, 25.36], [-0.91, 7.45, 43.88], [0.09, 5.44, 43.06], [-0.92, 7.46, 42.36], [0.09, 5.45, 40.43], [-0.92, 7.47, 39.67], [0.09, 5.45, 38.93], [-0.92, 7.46, 37.03], [0.09, 5.45, 36.27], [-0.92, 7.46, 35.52], [0.09, 5.45, 33.62], [-0.92, 7.46, 32.86], [0.09, 5.45, 32.11], [-0.92, 7.46, 30.21], [0.1, 5.45, 29.68], [-0.92, 7.39, 28.73], [-0.03, 5.39, 26.09], [-0.93, 7.49, 26.43], [0.2, 6.24, 24.86], [0.09, 0.4, 43.88], [1.1, 8.46, 43.06], [0.09, 0.4, 42.36], [1.1, 8.47, 40.43], [0.09, 0.41, 39.67], [1.1, 8.47, 38.93], [0.09, 0.41, 37.03], [1.1, 8.47, 36.27], [0.09, 0.41, 35.52], [1.1, 8.47, 33.62], [0.09, 0.41, 32.86], [1.1, 8.47, 32.11], [0.09, 0.41, 30.21], [1.13, 8.5, 29.11], [0.04, 0.49, 28.71], [1.1, 8.44, 26.84], [0.16, 0.28, 26.02], [-3.62, 4.2, 24.17], [-1.92, 4.43, 43.88], [-0.92, 2.42, 43.06], [-1.93, 4.43, 42.36], [-0.92, 2.43, 40.43], [-1.93, 4.44, 39.67], [-0.92, 2.43, 38.93], [-1.92, 4.44, 37.03], [-0.92, 2.43, 36.27], [-1.93, 4.44, 35.52], [-0.92, 2.43, 33.62], [-1.92, 4.44, 32.86], [-0.92, 2.43, 32.11], [-1.92, 4.44, 30.21], [-0.93, 2.43, 29.6], [-1.81, 4.45, 28.71], [-0.83, 2.37, 26.32], [-2.09, 4.36, 25.88], [-1.39, 2.36, 24.91], [2.11, 6.45, 43.88], [3.11, 4.43, 43.06], [2.1, 6.45, 42.36], [3.11, 4.44, 40.43], [2.1, 6.46, 39.67], [3.11, 4.44, 38.93], [2.11, 6.46, 37.03], [3.11, 4.44, 36.27], [2.1, 6.46, 35.52], [3.11, 4.44, 33.62], [2.11, 6.46, 32.86], [3.11, 4.44, 32.11], [2.11, 6.46, 30.21], [3.13, 4.43, 29.47], [2.11, 6.4, 28.72], [3.08, 4.49, 26.88], [2.05, 6.46, 26.24], [3.19, 4.39, 25.39]], "largest_force_eV_per_A": 0.046}, "notes_on_the_results": {"warnings": ["In the slab of CaO₂, the elements' potentials have shifted from the bulk's by amounts that differ by 0.42 eV, and their mean places its edges.", "The joined cell has rearranged, moving an atom of O in CaO₂ by 1.4 Å, and another search could end elsewhere.", "The crystals have begun to react or mix, and the values include that. These atoms have lost at least half of their shortest bonds to their own crystal, and are bonded to the other: 1 O of CaO₂ (from O to P)."]}, "run_times": ["structure search with the learned potential PET-MAD and D3 (138 atoms): 249 s on 16 vCPUs (AMD EPYC).", "r²SCAN+rVV10 potentials and edges of a bulk crystal in our DFT code, 2 runs (3 to 24 atoms): 4 to 7 s each on 16 vCPUs (AMD EPYC).", "HSE06 band edges of a bulk crystal in our DFT code (24 atoms): 18 s on 60 vCPUs (AMD EPYC).", "HSE06 band edges of a bulk crystal in our DFT code (3 atoms): 6 s on 16 vCPUs (AMD EPYC).", "r²SCAN+rVV10 relaxation of a slab in our DFT code, 3 runs (48 to 138 atoms): 29 to 414 s each on 16 vCPUs (Intel Xeon).", "r²SCAN+rVV10 single point of a slab in our DFT code, 3 runs (48 to 138 atoms): 44 to 268 s each on 16 vCPUs (Intel Xeon)."]}